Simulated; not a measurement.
{"series": "Adsorption of NF3 on β-Si₃N₄(0001)", "what_changes": "how the surface is ended", "about": "These values are gathered from the members' own records, and the series may have further members that aren't given here. A pair of members is compared in the methods that have both. The methods disagree on it if two put it in opposite orders, each by more than any stated margin, and it's otherwise too close to tell if one is within that margin. Signs are counted likewise. A percentage is null where the mean size is within the margin. Agreement between methods doesn't show that they're right.", "quantities": [{"quantity": "adsorption energy, in eV", "methods_and_checks": ["Plane-wave PAW DFT, with one adsorbate in a periodic slab's cell. A learned potential proposed the poses, r²SCAN+rVV10 relaxed the best, and the other functionals took its lowest structure, which they relaxed again on metals and left as it was elsewhere, so another form may be lower in them. Each value is for the lowest structure found in which the adsorbate stays whole, counted from the clean slab and the free adsorbate, and is negative for binding. A member that reacted in every start, or in effect in its lowest structure, is missing. Reactions weren't searched for and no barrier was calculated, so a member with no remark on a lower product may be only metastable too. Members can also differ in their cell, as each one's coverage shows, and unlike surfaces in their slab's thickness and in how fully they're ended."], "members": [{"member": "bare β-Si₃N₄(0001)", "note": "0.7 per nm²; N bonded to the surface's Si at 2.16 Å; counted from a metastable form of the clean slab; the search also met a lower product of a reaction, at -13.16 eV in r²SCAN+rVV10; its class is unchecked against measurements", "r²SCAN+rVV10": -0.66, "rev-vdW-DF2": -0.46, "RPBE-D3": -0.27, "HSE06-D3": -0.58, "ωB97M-V": -0.66}, {"member": "β-Si₃N₄(0001) with 6.0 F and 6.0 NH per nm²", "note": "0.7 per nm²; no bond to the surface; its class is unchecked against measurements", "r²SCAN+rVV10": -0.28, "rev-vdW-DF2": -0.18, "RPBE-D3": -0.13, "HSE06-D3": -0.17, "ωB97M-V": -0.26}, {"member": "β-Si₃N₄(0001) with 6.0 NH₂ and 6.0 NH per nm²", "note": "0.7 per nm²; no bond to the surface; its class is unchecked against measurements", "r²SCAN+rVV10": -0.31, "rev-vdW-DF2": -0.2, "RPBE-D3": -0.15, "HSE06-D3": -0.16, "ωB97M-V": -0.28}, {"member": "β-Si₃N₄(0001) with 6.0 OH and 6.0 NH per nm²", "note": "0.7 per nm²; no bond to the surface; counted from a metastable form of the clean slab; its class is unchecked against measurements", "r²SCAN+rVV10": -0.3, "rev-vdW-DF2": -0.18, "RPBE-D3": -0.12, "HSE06-D3": -0.17, "ωB97M-V": -0.28}], "agreement": {"margin": 0.05, "all methods": {"on_each_member's_sign": {"agree": 4, "disagree": 0}, "on_each_pair's_order": {"agree": 3, "disagree": 0, "too_close_to_tell": 3}}, "rev-vdW-DF2 against r²SCAN+rVV10": {"on_each_member's_sign": {"agree": 4, "disagree": 0}, "on_each_pair's_order": {"agree": 3, "disagree": 0, "too_close_to_tell": 3}, "mean_difference": 0.133, "mean_absolute_difference_as_percent_of_the_mean_size": 34.2, "mean_absolute_difference_in_changes_between_members_as_percent_of_their_mean_size": 27.0}, "RPBE-D3 against r²SCAN+rVV10": {"on_each_member's_sign": {"agree": 4, "disagree": 0}, "on_each_pair's_order": {"agree": 3, "disagree": 0, "too_close_to_tell": 3}, "mean_difference": 0.22, "mean_absolute_difference_as_percent_of_the_mean_size": 56.8, "mean_absolute_difference_in_changes_between_members_as_percent_of_their_mean_size": 64.3}, "HSE06-D3 against r²SCAN+rVV10": {"on_each_member's_sign": {"agree": 4, "disagree": 0}, "on_each_pair's_order": {"agree": 3, "disagree": 0, "too_close_to_tell": 3}, "mean_difference": 0.118, "mean_absolute_difference_as_percent_of_the_mean_size": 30.3, "mean_absolute_difference_in_changes_between_members_as_percent_of_their_mean_size": 20.0}, "ωB97M-V against r²SCAN+rVV10": {"on_each_member's_sign": {"agree": 4, "disagree": 0}, "on_each_pair's_order": {"agree": 3, "disagree": 0, "too_close_to_tell": 3}, "mean_difference": 0.0175, "mean_absolute_difference_as_percent_of_the_mean_size": 4.5, "mean_absolute_difference_in_changes_between_members_as_percent_of_their_mean_size": 7.8}}}]}